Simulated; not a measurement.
{"material": "I222 Ag₂BaSnS₄(001) on P6₃mc CdS(11-20)", "family": "junctions of semiconductors and insulators", "design": {"substrate": "CdS", "film": "Ag2BaSnS4", "fit": 1}, "method": "One abrupt interface between two stoichiometric slabs in vacuum, at 0 K, with the film strained to the substrate. Indices are on the axes of each space group's standard setting. Each crystal was relaxed beforehand in r²SCAN+rVV10 in VASP. The learned potential PET-MAD ranked its faces and endings, and with D3 chose the arrangement, and but for magnetic metals and some other magnets set the film's thinning and inner displacements and each slab's far face, which DFT holds as they are. r²SCAN+rVV10 in our DFT code (PAW, 480 eV, dipole correction) relaxed up to 6 Å on each side of the interface, and the same atoms of each slab alone, for up to three pairs of endings. The values are those of the pair with the highest work of separation less the cost of its two cuts, which is the potential's less what the bare slabs gain in DFT. Band edges are those of the unstrained bulk crystals in HSE06, plus any spin–orbit shift from r²SCAN in VASP, lined up by the atoms' potentials in each slab's middle, and followed to the interface along any field there.", "check_against_measurements": {"summary": "The valence offsets were compared with published measurements on 103 pairs, whatever face was measured, and the conduction offsets on 40, many of them derived from measured gaps. They were 0.91 and 0.93 eV off (root mean square). Half of the valence offsets were within 0.38 eV, but 19 missed by over 1 eV, and the worst by 3.9 eV. Sorted afterwards, those with a face that is said to be made neutral by a partly filled plane, or with a warning of a field, did no better than predicting no change, and those with a gap of over 6 eV were about 1.2 eV off. The work and the dipole are unchecked. About a fifth of the library was added after this comparison: most of its magnets, ordered alloys and semimetals, every crystal of over 24 atoms, and those with Pr, Nd or a noble gas.", "properties": {"valence offset": {"bar": "missed, with a mean error in a change of 0.92 eV, against a bar of 0.35 and 1.76 for predicting no change", "least_change_taken_as_resolved": "0.95 eV"}, "conduction offset": {"bar": "missed, with a mean error in a change of 0.70 eV, against a bar of 0.35 and 1.42 for predicting no change", "least_change_taken_as_resolved": "0.95 eV"}}}, "warnings": ["Nothing tests how far the two crystals would react in time, or whether this interface could be grown. Other faces, endings or oxygen contents can give very different values."], "substrate": {"formula": "CdS", "space_group": "P6_3mc", "lattice_lengths_A": [4.149, 4.149, 6.761], "face": "(11-20)", "cells_in_the_ending": 1, "outer_planes_before_relaxing": "Cd₂S₂, Cd₂S₂ at 2.1 Å", "on_the_relaxed_bare_face": "each element's outermost atom lies at a depth of 0.0 Å for S and 0.6 Å for Cd", "hse06_gap_eV": 2.19, "r2scan_rvv10_gap_without_spin_orbit_coupling_eV": 1.59, "spin_orbit_coupling_included": true, "bare_ionisation_energy_eV": 6.67, "bare_electron_affinity_eV": 4.48}, "film": {"formula": "Ag2BaSnS4", "space_group": "I222", "lattice_lengths_A": [6.845, 7.15, 8.089], "face": "(001)", "cells_in_the_ending": 1, "outer_planes_before_relaxing": "AgS₂, BaSn at 1.5 Å, AgS₂ at 3.0 Å", "on_the_relaxed_bare_face": "each element's outermost atom lies at a depth of 0.0 Å for S, 0.1 Å for Ag, 1.3 Å for Sn and 1.5 Å for Ba", "note": "The lattice lengths are the unstrained crystal's, and the bare levels the strained film's.", "hse06_gap_eV": 1.32, "r2scan_rvv10_gap_without_spin_orbit_coupling_eV": 0.72, "spin_orbit_coupling_included": true, "bare_ionisation_energy_eV": 5.17, "bare_electron_affinity_eV": 3.85}, "fit": "1 cell of Ag₂BaSnS₄(001) on 1 of CdS(11-20), with [100] along [0001], in 48.6 Å² and 84 atoms; the film is strained by +0.5% and −1.2% in the plane and +0.5% along its normal", "values": {"valence_offset_eV": 1.32, "conduction_offset_eV": 0.45, "work_of_separation_J_per_m2": 0.73, "shortest_distance_across_A": 2.58, "interface_dipole_eV": -0.19, "alignment": "staggered (type II), with the lower conduction edge in CdS and the higher valence edge in Ag₂BaSnS₄"}, "standard_errors": {}, "definitions": {"valence_offset_eV": "The film's valence edge less the substrate's.", "conduction_offset_eV": "The film's conduction edge less the substrate's.", "work_of_separation_J_per_m2": "The energy to part the interface into two relaxed slabs, with the film still strained.", "shortest_distance_across_A": "The shortest distance between an atom of the substrate and one of the film.", "interface_dipole_eV": "How far joining raises the film's levels against the substrate's, from where a common vacuum level puts them."}, "search": ["the learned potential PET-MAD, with D3's dispersion, relaxed 32 placings, and has a work of separation of 0.71 J/m² for this one", "CdS ends, before relaxing and in one cell of its face, in Cd₂S₂, Cd₂S₂ at 2.1 Å", "Ag₂BaSnS₄ ends, before relaxing and in one cell of its face, in AgS₂, BaSn at 1.5 Å, AgS₂ at 3.0 Å", "Ag₂BaSnS₄ is chiral, and the search may have laid it in either hand"], "other_endings": [], "bonding": "shortest distance across 2.58 Å (S–Cd, the film's atom first); contacts within 1.17 times their covalent radii and 0.7 Å of both atoms' shortest: S–Cd 4.1 per nm² at 2.58–2.77 Å, Ba–S 4.1 per nm² at 3.52–3.62 Å", "structure": {"cell_A": [[6.761, 0.0, 0.0], [0.0, 7.187, 0.0], [0.0, 0.0, 56.0]], "symbols": "Cd Cd S S Cd Cd S S Cd Cd S S Cd Cd S S Cd Cd S S Cd Cd S S Cd Cd S S Cd Cd S S Cd Cd S S Ag S S Ba Sn S S Ag Ag S S Ba Sn S S Ag Ag S S Ba Sn S S Ag Ag S S Ba Sn S S Ag Ag S S Ba Sn S S Ag Ag S S Ba Sn S S Ag", "substrate_atoms": 36, "positions_from_the_learned_potential_A": [[6.43, 4.38, 7.9], [3.05, 2.8, 7.9], [4.12, 4.92, 7.28], [0.74, 2.27, 7.28], [6.75, 1.17, 9.4], [3.37, 6.02, 9.41], [4.19, 1.24, 9.5], [0.81, 5.95, 9.5], [6.74, 4.77, 11.6], [3.36, 2.42, 11.6], [4.19, 4.81, 11.52], [0.81, 2.37, 11.52], [0.0, 1.2, 13.62], [3.38, 5.99, 13.62], [4.22, 1.2, 13.62], [0.84, 5.99, 13.62], [0.0, 4.79, 15.7], [3.38, 2.4, 15.7], [4.22, 4.79, 15.7], [0.84, 2.4, 15.7], [0.0, 1.2, 17.77], [3.38, 5.99, 17.77], [4.22, 1.2, 17.77], [0.84, 5.99, 17.77], [6.71, 4.74, 19.75], [3.36, 2.39, 19.82], [4.18, 4.79, 19.88], [0.81, 2.37, 19.88], [6.71, 1.17, 21.95], [3.43, 5.95, 22.05], [4.16, 1.19, 21.9], [0.89, 6.01, 21.75], [6.64, 4.52, 23.42], [3.15, 2.54, 23.78], [4.26, 4.78, 24.13], [0.67, 2.25, 24.13], [2.55, 3.46, 48.67], [0.65, 2.05, 48.72], [4.45, 4.88, 48.72], [2.54, 7.05, 47.2], [5.93, 3.46, 47.46], [0.5, 4.86, 45.99], [4.59, 2.05, 45.99], [2.55, 3.46, 45.71], [5.93, 7.05, 44.81], [3.91, 5.63, 44.63], [1.18, 1.28, 44.63], [5.93, 3.45, 43.27], [2.55, 7.05, 43.26], [3.92, 1.27, 41.88], [1.18, 5.63, 41.89], [5.93, 7.05, 41.74], [2.55, 3.45, 40.73], [0.54, 2.04, 40.58], [4.56, 4.86, 40.58], [2.55, 7.05, 39.2], [5.93, 3.46, 39.2], [0.54, 4.86, 37.82], [4.56, 2.04, 37.82], [2.55, 3.45, 37.67], [5.93, 7.05, 36.66], [3.92, 5.64, 36.51], [1.18, 1.27, 36.51], [5.93, 3.45, 35.13], [2.55, 7.05, 35.13], [3.92, 1.27, 33.75], [1.18, 5.63, 33.76], [5.93, 7.05, 33.6], [2.55, 3.45, 32.59], [0.54, 2.04, 32.45], [4.56, 4.86, 32.45], [2.55, 7.05, 31.07], [5.93, 3.46, 31.07], [0.54, 4.87, 29.7], [4.56, 2.04, 29.7], [2.54, 3.43, 29.5], [5.92, 7.06, 28.57], [3.9, 5.63, 28.41], [1.19, 1.26, 28.37], [5.93, 3.5, 27.04], [2.54, 7.01, 26.97], [4.08, 1.28, 25.84], [1.1, 5.59, 25.7], [6.06, 7.17, 25.48]], "relaxed_positions_A": [[6.43, 4.38, 7.9], [3.05, 2.8, 7.9], [4.12, 4.92, 7.28], [0.74, 2.27, 7.28], [6.75, 1.17, 9.4], [3.37, 6.02, 9.41], [4.19, 1.24, 9.5], [0.81, 5.95, 9.5], [6.74, 4.77, 11.6], [3.36, 2.42, 11.6], [4.19, 4.81, 11.52], [0.81, 2.37, 11.52], [0.0, 1.2, 13.62], [3.38, 5.99, 13.62], [4.22, 1.2, 13.62], [0.84, 5.99, 13.62], [0.0, 4.79, 15.7], [3.38, 2.4, 15.7], [4.22, 4.79, 15.7], [0.84, 2.4, 15.7], [0.0, 1.2, 17.77], [3.38, 5.99, 17.77], [4.22, 1.2, 17.77], [0.84, 5.99, 17.77], [6.71, 4.74, 19.76], [3.35, 2.4, 19.82], [4.19, 4.8, 19.87], [0.81, 2.36, 19.88], [6.7, 1.16, 21.97], [3.43, 5.96, 22.05], [4.16, 1.2, 21.89], [0.89, 6.0, 21.75], [6.65, 4.52, 23.45], [3.14, 2.55, 23.79], [4.26, 4.8, 24.13], [0.67, 2.24, 24.14], [2.55, 3.47, 48.7], [0.64, 2.05, 48.74], [4.45, 4.89, 48.74], [2.54, 7.06, 47.22], [5.92, 3.46, 47.48], [0.5, 4.87, 46.01], [4.59, 2.05, 46.02], [2.55, 3.47, 45.73], [5.93, 7.05, 44.84], [3.91, 5.64, 44.65], [1.18, 1.29, 44.65], [5.93, 3.46, 43.29], [2.55, 7.05, 43.29], [3.92, 1.28, 41.91], [1.18, 5.64, 41.91], [5.93, 7.05, 41.76], [2.55, 3.46, 40.75], [0.54, 2.05, 40.6], [4.56, 4.87, 40.6], [2.55, 7.05, 39.22], [5.93, 3.46, 39.22], [0.54, 4.87, 37.84], [4.56, 2.05, 37.84], [2.55, 3.46, 37.69], [5.93, 7.05, 36.68], [3.92, 5.64, 36.53], [1.18, 1.28, 36.54], [5.93, 3.46, 35.16], [2.55, 7.05, 35.15], [3.92, 1.28, 33.77], [1.18, 5.64, 33.78], [5.93, 7.05, 33.63], [2.55, 3.46, 32.62], [0.54, 2.05, 32.47], [4.56, 4.87, 32.47], [2.55, 7.05, 31.09], [5.93, 3.46, 31.09], [0.54, 4.87, 29.71], [4.57, 2.05, 29.71], [2.54, 3.43, 29.53], [5.92, 7.06, 28.6], [3.9, 5.64, 28.4], [1.19, 1.26, 28.35], [5.94, 3.5, 27.07], [2.55, 7.02, 26.97], [4.08, 1.28, 25.83], [1.12, 5.59, 25.7], [6.06, 7.15, 25.52]], "largest_force_eV_per_A": 0.045}, "run_times": ["structure search with the learned potential PET-MAD and D3 (84 atoms): 158 s on 16 vCPUs (AMD EPYC).", "r²SCAN+rVV10 potentials and edges of a bulk crystal in our DFT code, 2 runs (4 to 8 atoms): 5 to 7 s each on 16 vCPUs (AMD EPYC, Intel Xeon).", "HSE06 band edges of a bulk crystal in our DFT code, 2 runs (4 to 8 atoms): 9 to 23 s each on 16 vCPUs (AMD EPYC, Intel Xeon).", "r²SCAN+rVV10 relaxation of a slab in our DFT code, 3 runs (36 to 84 atoms): 29 to 98 s each on 16 vCPUs (AMD EPYC).", "r²SCAN+rVV10 single point of a slab in our DFT code, 3 runs (36 to 84 atoms): 36 to 93 s each on 16 vCPUs (AMD EPYC, Intel Xeon)."]}